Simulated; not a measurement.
{"property": "nucleation of a metal on a surface: a small cluster", "metal": "Ru", "atoms": 3, "substrate": "bare C54-TiSi₂(001)", "series": ["Ru clusters on bare C54-TiSi₂(001), by the number of atoms", "Clusters of 3 atoms on bare C54-TiSi₂(001), by the metal", "Clusters of 3 Ru atoms, by the substrate"], "slab": "The slab was cut from the bulk crystal, with 4 atomic layers. The lowest 2 are held at the bulk's places. Its cell has 96 atoms. This four-layer slab takes a slight (2×1) distortion, which is calculated and not a measured one. This clean face is only metastable. ", "method": "Plane-wave PAW DFT, with a dipole correction, a 3×3 k-mesh and 0.15 eV of Gaussian smearing, from which the energies are extrapolated to none. r²SCAN+rVV10 (cutoff 450 eV) chose the structures. RPBE (420 eV) and PBEsol (420 eV) relaxed those again wherever they give a value, with no wider search. All are on r²SCAN+rVV10's lattice. In the DFT code each final energy had a search for lower electronic states with collinear spins, which doesn't try every magnetic order. There is no spin–orbit, zero-point or thermal term, and no vibrations were calculated. The free atom is in each method's lowest state, which needn't be the real atom's.", "search": "The learned potentials PET-MAD-S v1.6.0 and PET-OMat-S v1.0.0 (with D3) and a third one relaxed 594 random, grown and altered starts, some of them as deep as the lone adatom, and any that split or came within 4.3 Å of its periodic image was dropped. r²SCAN+rVV10 at 450 eV on a 2×2 k-mesh shifted off Γ began to relax 17 of their low structures, and went on with 5, of which 2 had the full settings. A potential also chose some of the relaxations' steps, but every structure here ends on DFT's own forces (at most 0.06 eV/Å, or 0.08 in the other relaxed methods). The lone adatom was relaxed from a structure that another search had found.", "definitions": "On the learned potentials most of this metal's clusters break bonds of this surface, so flat and heaped ones aren't compared. The energies are of the lowest structure that was met by relaxing clusters onto the surface, and include any reaction, so the binding against free atoms is only a lower bound. A positive binding is a gain.", "known_errors": "This method missed our own marks against measurements. In r²SCAN+rVV10, dimers' binding on metals had a median error of 47% (0.09 eV; always guessing the measured median gives 34%), too strong in 6 of 14, with the right sign in 10 of 11 changes over 0.1 eV. Lone atoms' binding, nearly all on metals, had a median error of 26% (0.53 eV; always guessing the measured median gives 15%), too strong in 21 of 26, with the right sign in 48 of 62 changes over 0.1 eV. Whether the flat cluster of six is the lower gave the observed wetting in 50 of 59 pairs, and wrongly said 'wets' in 9 and 'does not wet' in 0, while guessing that metals alone are wetted gets 50. No nitride, silica or passivated face was among these. A search of twice the effort from another seed, on 5 random pairs of this sort, ended over 0.1 eV lower for 3 of 10 structures and as much higher for 1 (by at most 0.6 eV, or 4% of that one's binding against free atoms).", "doubts": ["Some of these results are doubtful; see the notes after them."], "energies_eV": {"binding per atom, against lone adatoms": {"r²SCAN+rVV10": 0.09, "RPBE": 0.25, "PBEsol": 0.45}, "energy per atom over the bulk metal": {"r²SCAN+rVV10": -1.46, "RPBE": -1.18, "PBEsol": -1.11}, "binding per atom, against free atoms": {"r²SCAN+rVV10": 8.13, "RPBE": 7.16, "PBEsol": 8.88}}, "agreement_on_the_sign": {"binding per atom, against lone adatoms": "all 3 methods agree"}, "structures_in_r²SCAN+rVV10": {"surface_cell_ang": [[12.55, 0.0], [-1.76, 12.49]], "lowest": {"shape": "a line", "distances_between_neighbours_ang": [2.71, 2.71], "each_atom's_nearest_in_the_slab_ang": ["Si 2.28, Si 2.33, Si 2.35, Si 2.42, Si 2.49", "Si 2.36, Si 2.36, Si 2.40, Si 2.40, Ti 2.53, Ti 2.53", "Si 2.28, Si 2.33, Si 2.35, Si 2.42, Si 2.49"], "heights_over_the_clean_slab's_highest_atom_but_H_ang": [-0.28, -0.16, -0.28], "slab_bonds_parted": {"Si–Si": 10, "Si–Ti": 4}, "largest_move_of_a_slab_atom_but_H_ang": 1.5, "bader_charge_e": -4.08, "atoms'_Hirshfeld_moments_muB": [0.0, 0.0, 0.0], "moment_of_the_cell_muB": 0.0, "work_function_eV": 4.47, "binding_within_the_cluster_lifted_off_and_frozen_eV": 3.38, "binding_of_that_frozen_cluster_to_the_slab_eV": 21.01, "distance_to_its_periodic_image_ang": 7.5, "atoms_from_its_middle_ang": ["Ru -2.61 -0.73 -0.04", "Ru 0.00 0.00 0.08", "Ru 2.61 0.73 -0.04"], "nearest_slab_atoms_ang": ["Si 3.71 0.37 -2.00", "Si -3.71 -0.37 -2.00", "Si -1.80 1.14 1.09", "Si 1.80 -1.14 1.09", "Si 3.05 2.68 1.18", "Si -3.05 -2.68 1.18", "Si -0.96 -1.02 -1.88", "Si 0.96 1.02 -1.88", "Si -4.93 -1.35 0.18", "Si 4.94 1.35 0.18", "Ti 0.53 2.46 0.33", "Ti -0.54 -2.46 0.33", "Ti -2.77 -3.07 -1.86", "Ti 2.77 3.07 -1.86", "Ti 1.80 -1.57 -1.83", "Ti -1.80 1.57 -1.83", "Ti -4.99 1.29 0.07", "Ti 5.00 -1.29 0.07"]}}, "lone_adatom": {"binding_against_the_free_atom_eV": {"r²SCAN+rVV10": 8.04, "RPBE": 6.91, "PBEsol": 8.43}, "in_r²SCAN+rVV10": {"each_atom's_nearest_in_the_slab_ang": ["Si 2.31, Si 2.36, Si 2.37, Si 2.43, Si 2.61"], "heights_over_the_clean_slab's_highest_atom_but_H_ang": [-0.34], "slab_bonds_parted": {"Si–Si": 8, "Si–Ti": 4}, "largest_move_of_a_slab_atom_but_H_ang": 1.38, "bader_charge_e": -1.17, "atoms'_Hirshfeld_moments_muB": [0.0], "moment_of_the_cell_muB": 0.0, "work_function_eV": 4.23}}, "free_atom's_unpaired_electrons": {"r²SCAN+rVV10": 4.0, "RPBE": 4.0, "PBEsol": 4.0}, "bulk_metal_cohesive_energy_eV": {"r²SCAN+rVV10": 6.67, "RPBE": 5.98, "PBEsol": 7.77}, "clean_slab_in_r²SCAN+rVV10": {"work_function_eV": 3.84}, "other_runs": "Those of the lone adatom, the clean slab and the other references are in this pair's record of two atoms, and each smaller cluster's in its own.", "notes_on_the_results": {"doubts": ["Under the lone adatom, a slab atom over 4.5 Å away moved by 1.2 Å, so its energy may include a change of the surface itself.", "Under the lowest cluster, a slab atom over 4.5 Å away moved by 0.6 Å, so its energy may include a change of the surface itself.", "On the learned potentials, bonds of the slab parted under 78% of the clusters of four that were let down on it. Such structures are many, so a lower one may well have been missed, for the lone adatom too."]}, "run_times": ["relaxations with a learned potential, and not DFT, 2 runs (99 atoms): 6 to 21 s each on one shared H100.", "search for a cluster's structures on the learned potential PET-MAD-S v1.6.0 (99 atoms): 1,374 s on 8 vCPUs (AMD EPYC).", "search for a cluster's structures on the learned potential PET-OMat-S v1.0.0 (99 atoms): 1,147 s on 8 vCPUs (AMD EPYC).", "r²SCAN+rVV10 points of a first look at a cluster, in the DFT code, 6 runs (99 atoms): 178 to 350 s each on 16 vCPUs (AMD EPYC, Intel Xeon).", "r²SCAN+rVV10 points of a first look at a cluster (first steps chosen on PET-MAD-S v1.6.0, corrected to them), in the DFT code, 2 runs (99 atoms): 338 to 390 s each on 16 vCPUs (Intel Xeon).", "r²SCAN+rVV10 points of a first look at a cluster (first steps chosen on PET-OMat-S v1.0.0, corrected to them), in the DFT code (99 atoms): 308 s on 16 vCPUs (Intel Xeon).", "r²SCAN+rVV10 points that relax a cluster (first steps chosen on PET-MAD-S v1.6.0, corrected to them), in the DFT code (99 atoms): 219 s on 8 vCPUs (Intel Xeon).", "r²SCAN+rVV10 points that relax a cluster, with the search for lower states (first steps chosen on PET-MAD-S v1.6.0, corrected to them), in the DFT code (99 atoms): 599 s on 32 vCPUs (AMD EPYC).", "search for a cluster's structures at the lone adatom's depth, on the learned potential PET-MAD-S v1.6.0, 2 runs (99 atoms): 152 to 180 s each on 16 vCPUs (AMD EPYC, Intel Xeon).", "search for a cluster's structures at the lone adatom's depth, on the learned potential PET-OMat-S v1.0.0, 2 runs (99 atoms): 85 to 137 s each on 16 vCPUs (AMD EPYC, Intel Xeon).", "r²SCAN+rVV10 points of a first look at a cluster (first steps chosen on PET-MAD-S v1.6.0, corrected to them), in the DFT code, 4 runs (99 atoms): 23 to 39 s each on one H100.", "r²SCAN+rVV10 points of a first look at a cluster (first steps chosen on PET-OMat-S v1.0.0, corrected to them), in the DFT code, 4 runs (99 atoms): 22 to 30 s each on one H100.", "r²SCAN+rVV10 points that relax a cluster (first steps chosen on PET-MAD-S v1.6.0, corrected to them), in the DFT code, 4 runs (99 atoms): 22 to 31 s each on one H100.", "r²SCAN+rVV10 points that relax a cluster, with the search for lower states (first steps chosen on PET-MAD-S v1.6.0, corrected to them), in the DFT code (99 atoms): 51 s on one H100.", "RPBE points that relax a cluster, with the search for lower states (first steps chosen on PET-MAD-S v1.6.0, corrected to them), in the DFT code (99 atoms): 38 s on one H100.", "PBEsol points that relax a cluster, with the search for lower states (first steps chosen on PET-MAD-S v1.6.0, corrected to them), in the DFT code (99 atoms): 38 s on one H100.", "r²SCAN+rVV10 single points of a cluster lifted off its slab, with the search for lower states, in the DFT code (3 atoms): 21 s on one H100."]}